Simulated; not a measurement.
{"subject": "Diffusion of S along the coincidence interface of Ru(0001) with Si-terminated 3C-SiC(111)", "series": ["Solutes and the host's own atoms diffusing along the coincidence interface of Ru(0001) with Si-terminated 3C-SiC(111), in which the moving element changes", "Diffusion of S along interfaces of Ru (hcp), in which the liner or cap changes"], "method": "Plane-wave PAW r²SCAN, at a cutoff of 450 eV, with no spin–orbit coupling, zero-point energy, tunnelling or entropy. The periodic cell has 156 sites and one defect, 9.4 Å from its images. Its size is fixed, as are the atoms at its second interface, 14.8 Å away through the Ru and 10.3 Å on the other side. The perfect crystal's cell has 96 sites, and meshes that are about as dense. A learned potential proposed the defect's forms and the hops between them, some of several atoms at once, from 4.5 Å into the Ru, where heights are negative, to 1.0 Å beyond the interface. The guest wasn't tried on the sites of the SiC or inside that, where it may lie lower. An optimiser of ours then relaxed on r²SCAN's forces the forms that might be lowest, and the forms and saddles of the lowest routes, aiming at 0.03 eV/Å, on 6 k-points and with a Gaussian smearing of 0.25 eV. Those runs had no spin. It passed by those of the host's hops that the potential, corrected by the case's DFT results, put about 0.3 eV or more under their route's top. Hops in which atoms pass from site to site in a ring round the cell were left out. Each relaxed hop was traced from end to end, in steps that move no atom by more than about 1 Å, so a short one may have no points but its ends and its top. No frequencies were calculated. Each energy is a single point on 31 k-points, with a search for lower electronic states, extrapolated from a smearing of 0.15 eV. There the program solves a few k-points and interpolates to the rest, and the search's trials take a coarser mesh. The other methods are such single points on r²SCAN's deciding structures, on 31 k-points, scaled to their own volume of Ru: PBEsol (390 eV, lengths × 0.9954) and RPBE (390 eV, lengths × 1.0116). Lengths, charges and moments are r²SCAN's. A route is a chain of hops that carries S on without end, at least partly along the named direction, and its migration barrier is its highest point over that defect's lowest form. A guest and its vacancy or extra atom travel together, within about half the cell's width, so routes on which they part are left out. Each activation energy counts from the lowest state in its own cell, so where the interface binds the mover it can have a higher one than the crystal and still carry more. An activation energy adds the cost of forming that defect from the lowest state of S in the same cell, with the host's atoms taken from or given to the perfect crystal.", "known_errors": "In random cases without a gap, a second search, twice as hard and on another potential, changed the easiest direction's value by 0.03 eV on average (2% of the mean value), and by over 0.1 eV in 4 of 32, and the other direction's by 0.02 eV on average (1% of the mean value), and by over 0.1 eV in 3 of 32. In tests, mostly of metals' grain boundaries, a new search in a cell of about twice the area changed the easiest direction's value by 0.15 eV on average (8% of the mean value), and by over 0.1 eV in 7 of 12, and the other direction's by 0.13 eV on average (6% of the mean value), and by over 0.1 eV in 3 of 11. One ordered boundary or interface at 0 K isn't a real one, which is more disordered and has many routes.", "lab_check": "This sort missed its lab check, of activation energies along wires' interfaces. Differences between liners or caps were off by 0.39 eV, or 128% of their measured size. Real liners and caps are often amorphous, and ours are crystals.", "clean_interface": {"method": "r²SCAN", "surface_cells_of_wire_and_partner": [4, 3], "angle_between_their_shortest_lattice_vectors_deg": 30.0, "wire_strain_percent": 0, "partner_principal_strains_percent": [1.4, 1.4], "wire_thickness_A": 14.8, "partner_thickness_A": 10.3, "wire_atoms_in_a_full_layer": 12, "wire_atoms_added_at_the_interface": 0, "wires_outer_layers": [{"atoms": 12, "spacing_from_the_partners_first_layer_A": 2.27}], "pairs_across_the_interface": {"Ru-C": {"shortest_A": 2.71}, "Ru-Si": {"shortest_A": 2.44, "within_3.08_A": {"pairs_per_nm2": 23.7, "mean_A": 2.65}}}, "work_of_separation_J_m2": 4.11, "work_of_parting_one_layer_within_the_wire_J_m2": 5.15, "found_by": "learned potentials' searches over translations and the number of the wire's atoms, with the lowest forms relaxed in r²SCAN. The orientation and termination were chosen, and the interface was kept sharp."}, "in_the_perfect_crystal": [{"defect": "S on a site", "searched": {"PET-MAD": {"starts": 5, "forms": 1}, "r²SCAN": {"forms": 1}}, "forms": [{"form": "A", "S": {"neighbours_A": {"Ru": [2.36, 2.36, 2.52, 2.52, 2.56, 2.56, 2.81, 2.81, 2.95]}, "next_atom_beyond_those_A": 2.99, "Voronoi_volume_A3": 13.7, "from_the_nearest_Ru_site_A": 0.48, "Bader_charge_e": -0.56}, "over_the_lowest_form_eV": {"r²SCAN": 0.0}}], "lowest_form_over_the_lowest_state_of_S_here_eV": {"r²SCAN": 0.0, "PBEsol": 0.0, "RPBE": 0.0}}, {"defect": "S in place of Ru, with one Ru vacancy", "searched": {"PET-MAD": {"starts": 40, "forms": 14, "paths": 136}, "r²SCAN": {"forms": 2, "paths": 1, "further_tops_looked_at": 6}}, "forms": [{"form": "A", "S": {"neighbours_A": {"Ru": [2.31, 2.31, 2.31, 2.31]}, "next_atom_beyond_those_A": 3.04, "Voronoi_volume_A3": 16.5, "from_the_nearest_Ru_site_A": 1.32, "Bader_charge_e": -0.5}, "emptiest_Ru_site_before_it_was_emptied": {"neighbours_A": {"Ru": [2.64, 2.64, 2.64, 2.64, 2.64, 2.64, 2.7, 2.7, 2.7, 2.7, 2.7, 2.7]}, "next_atom_beyond_those_A": 3.78, "Voronoi_volume_A3": 13.5}, "nearest_atom_to_that_site_now_A": 1.32, "S_to_that_A": 1.32, "over_the_lowest_form_eV": {"r²SCAN": 0.0}}, {"form": "B", "S": {"neighbours_A": {"Ru": [2.24, 2.27, 2.27, 2.59, 2.89, 2.89, 2.9, 2.9]}, "next_atom_beyond_those_A": 3.5, "Voronoi_volume_A3": 16.3, "from_the_nearest_Ru_site_A": 1.36, "Bader_charge_e": -0.49}, "emptiest_Ru_site_before_it_was_emptied": {"neighbours_A": {"Ru": [2.64, 2.64, 2.64, 2.64, 2.64, 2.64, 2.7, 2.7, 2.7, 2.7, 2.7, 2.7]}, "next_atom_beyond_those_A": 3.78, "Voronoi_volume_A3": 13.5}, "nearest_atom_to_that_site_now_A": 1.36, "S_to_that_A": 1.36, "over_the_lowest_form_eV": {"r²SCAN": 0.03}}], "lowest_form_over_the_lowest_state_of_S_here_eV": {"r²SCAN": 1.75, "PBEsol": 2.05, "RPBE": 1.69}, "main_hops": [{"hop": 1, "between_forms": ["A", "B"], "atoms_that_move_A": [["Ru", 2.58], ["S", 1.38]], "S_at_the_top": {"neighbours_A": {"Ru": [2.24, 2.34, 2.37, 2.37, 2.38]}, "next_atom_beyond_those_A": 2.7, "Voronoi_volume_A3": 12.3, "Bader_charge_e": -0.58}, "top_over_its_two_ends_eV": {"r²SCAN": [1.63, 1.6]}, "top_over_the_lowest_form_eV": {"r²SCAN": 1.63}}], "lowest_route_in_any_direction": {"hops_in_a_repeat": 4, "repeat_A": 4.26, "highest_hop": 1, "migration_barrier_eV": {"r²SCAN": 1.63, "PBEsol": 1.6, "RPBE": 1.5}}}, {"defect": "S as an interstitial, or on a site beside an interstitial Ru atom", "searched": {"PET-MAD": {"starts": 57, "forms": 5, "paths": 52}, "r²SCAN": {"forms": 2, "paths": 1}}, "forms": [{"form": "A", "S": {"neighbours_A": {"Ru": [2.12, 2.12, 2.13, 2.13, 2.13, 2.13]}, "next_atom_beyond_those_A": 3.34, "Voronoi_volume_A3": 9.6, "from_the_nearest_Ru_site_A": 1.89, "Bader_charge_e": -0.52}, "over_the_lowest_form_eV": {"r²SCAN": 0.0}}, {"form": "B", "S": {"neighbours_A": {"Ru": [2.03, 2.06, 2.06, 2.07]}, "next_atom_beyond_those_A": 2.79, "Voronoi_volume_A3": 11.5, "from_the_nearest_Ru_site_A": 1.49, "Bader_charge_e": -0.34}, "over_the_lowest_form_eV": {"r²SCAN": 0.59}}], "lowest_form_over_the_lowest_state_of_S_here_eV": {"r²SCAN": 2.09, "PBEsol": 2.24, "RPBE": 1.91}, "main_hops": [{"hop": 1, "between_forms": ["A", "B"], "atoms_that_move_A": [["S", 1.62]], "S_at_the_top": {"neighbours_A": {"Ru": [2.02, 2.02, 2.03]}, "next_atom_beyond_those_A": 2.31, "Voronoi_volume_A3": 10.7, "Bader_charge_e": -0.44}, "top_over_its_two_ends_eV": {"r²SCAN": [0.9, 0.31]}, "top_over_the_lowest_form_eV": {"r²SCAN": 0.9}}], "lowest_route_in_any_direction": {"hops_in_a_repeat": 2, "repeat_A": 2.7, "highest_hop": 1, "migration_barrier_eV": {"r²SCAN": 0.9, "PBEsol": 0.99, "RPBE": 0.86}}}], "at_the_interface": [{"defect": "S on a site", "searched": {"PET-OMAD": {"starts": 20, "forms": 4}, "r²SCAN": {"forms": 2}}, "forms": [{"form": "A", "S": {"height_A": -0.85, "neighbours_A": {"Si": [2.2], "Ru": [2.32, 2.5, 2.56, 2.67]}, "next_atom_beyond_those_A": 2.97, "Voronoi_volume_A3": 15.1, "from_the_nearest_Ru_site_A": 0.63, "Bader_charge_e": -0.95}, "over_the_lowest_form_eV": {"r²SCAN": 0.0}}], "lowest_form_over_the_lowest_state_of_S_here_eV": {"r²SCAN": 0.0, "PBEsol": 0.0, "RPBE": 0.0}}, {"defect": "S in place of Ru, with one Ru vacancy", "searched": {"PET-OMAD": {"starts": 88, "forms": 63, "paths": 251}, "r²SCAN": {"forms": 10, "paths": 8, "further_tops_looked_at": 11}}, "forms": [{"form": "A", "S": {"height_A": -0.94, "neighbours_A": {"Si": [2.23], "Ru": [2.43, 2.52, 2.52]}, "next_atom_beyond_those_A": 2.88, "Voronoi_volume_A3": 17.9, "from_the_nearest_Ru_site_A": 0.77, "Bader_charge_e": -0.96}, "emptiest_Ru_site_before_it_was_emptied": {"height_A": -1.03, "neighbours_A": {"Ru": [2.67, 2.67, 2.67, 2.69, 2.69, 2.69, 2.75, 2.75, 2.75], "C": [2.71], "Si": [2.86, 2.86, 2.86]}, "next_atom_beyond_those_A": 3.83, "Voronoi_volume_A3": 14.3}, "nearest_atom_to_that_site_now_A": 1.93, "S_to_that_A": 1.93, "over_the_lowest_form_eV": {"r²SCAN": 0.0}}, {"form": "B", "S": {"height_A": -0.93, "neighbours_A": {"Si": [2.28], "Ru": [2.29, 2.48, 2.52]}, "next_atom_beyond_those_A": 2.98, "Voronoi_volume_A3": 17.3, "from_the_nearest_Ru_site_A": 0.65, "Bader_charge_e": -0.88}, "emptiest_Ru_site_before_it_was_emptied": {"height_A": -1.03, "neighbours_A": {"Ru": [2.67, 2.67, 2.67, 2.69, 2.69, 2.69, 2.75, 2.75, 2.75], "C": [2.71], "Si": [2.86, 2.86, 2.86]}, "next_atom_beyond_those_A": 3.83, "Voronoi_volume_A3": 14.3}, "nearest_atom_to_that_site_now_A": 2.27, "S_to_that_A": 2.27, "over_the_lowest_form_eV": {"r²SCAN": 0.01}}, {"form": "C", "S": {"height_A": -1.43, "neighbours_A": {"Ru": [2.27, 2.36, 2.4, 2.48, 2.71]}, "next_atom_beyond_those_A": 3.07, "Voronoi_volume_A3": 16.4, "from_the_nearest_Ru_site_A": 0.63, "Bader_charge_e": -0.53}, "emptiest_Ru_site_before_it_was_emptied": {"height_A": -1.17, "neighbours_A": {"Si": [2.44], "Ru": [2.56, 2.59, 2.61, 2.67, 2.69, 2.69, 2.72, 2.72, 2.75]}, "next_atom_beyond_those_A": 3.34, "Voronoi_volume_A3": 14.2}, "nearest_atom_to_that_site_now_A": 2.27, "S_to_that_A": 2.27, "over_the_lowest_form_eV": {"r²SCAN": 0.65}}, {"form": "D", "S": {"height_A": -1.42, "neighbours_A": {"Ru": [2.35, 2.37, 2.43, 2.46, 2.49, 2.58, 2.74]}, "next_atom_beyond_those_A": 3.05, "Voronoi_volume_A3": 14.1, "from_the_nearest_Ru_site_A": 0.42, "Bader_charge_e": -0.59}, "emptiest_Ru_site_before_it_was_emptied": {"height_A": -1.17, "neighbours_A": {"Si": [2.44], "Ru": [2.56, 2.59, 2.61, 2.67, 2.69, 2.69, 2.72, 2.72, 2.75]}, "next_atom_beyond_those_A": 3.34, "Voronoi_volume_A3": 14.2}, "nearest_atom_to_that_site_now_A": 1.8, "S_to_that_A": 2.73, "host_atoms_well_off_their_sites": 1, "over_the_lowest_form_eV": {"r²SCAN": 1.24}}], "lowest_form_over_the_lowest_state_of_S_here_eV": {"r²SCAN": 1.07, "PBEsol": 1.31, "RPBE": 1.02}, "main_hops": [{"hop": 1, "between_forms": ["D", "A"], "atoms_that_move_A": [["S", 2.05], ["Ru", 1.13]], "S_at_the_top": {"height_A": -1.41, "neighbours_A": {"Ru": [2.33, 2.37, 2.41, 2.42, 2.54, 2.55, 2.7]}, "next_atom_beyond_those_A": 3.08, "Voronoi_volume_A3": 14.0, "Bader_charge_e": -0.58}, "top_over_its_two_ends_eV": {"r²SCAN": [0.02, 1.25]}, "top_over_the_lowest_form_eV": {"r²SCAN": 1.25}}, {"hop": 2, "between_forms": ["A", "one that isn't listed"], "atoms_that_move_A": [["Ru", 2.7]], "Ru_at_the_top": {"height_A": -1.03, "neighbours_A": {"S": [2.2], "Si": [2.44], "Ru": [2.67, 2.69, 2.76, 2.86]}, "next_atom_beyond_those_A": 3.02, "Voronoi_volume_A3": 17.6, "Bader_charge_e": -0.13}, "top_over_the_lowest_form_eV": {"r²SCAN": 1.54}}, {"hop": 3, "between_forms": ["D", "C"], "atoms_that_move_A": [["Ru", 1.77]], "Ru_at_the_top": {"height_A": -0.94, "neighbours_A": {"Si": [2.35, 2.99], "S": [2.46], "Ru": [2.51, 2.62, 2.95], "C": [2.81]}, "next_atom_beyond_those_A": 3.22, "Voronoi_volume_A3": 17.9, "Bader_charge_e": -0.2}, "top_over_its_two_ends_eV": {"r²SCAN": [0.32, 0.91]}, "top_over_the_lowest_form_eV": {"r²SCAN": 1.56}}], "lowest_route_along_[2-1-10]": {"hops_in_a_repeat": 9, "repeat_A": {"[2-1-10]": 5.41, "[01-10]": 0.0}, "highest_hop": 3, "migration_barrier_eV": {"r²SCAN": 1.56, "PBEsol": 1.35, "RPBE": 1.44}}, "lowest_route_along_[01-10]": {"hops_in_a_repeat": 9, "repeat_A": {"[2-1-10]": 2.7, "[01-10]": 4.68}, "highest_hop": 3, "migration_barrier_eV": {"r²SCAN": 1.56, "PBEsol": 1.35, "RPBE": 1.44}}}, {"defect": "S as an interstitial, or on a site beside an interstitial Ru atom", "searched": {"PET-OMAD": {"starts": 137, "forms": 43, "paths": 761}, "r²SCAN": {"forms": 5, "paths": 6, "further_tops_looked_at": 26}}, "forms": [{"form": "A", "S": {"height_A": -2.21, "neighbours_A": {"Ru": [2.03, 2.12, 2.12, 2.12]}, "next_atom_beyond_those_A": 2.88, "Voronoi_volume_A3": 11.5, "from_the_nearest_Ru_site_A": 1.18, "Bader_charge_e": -0.42}, "host_atoms_well_off_their_sites": 1, "over_the_lowest_form_eV": {"r²SCAN": 0.0}}, {"form": "B", "S": {"height_A": -1.49, "neighbours_A": {"Ru": [2.12, 2.23, 2.24, 2.27, 2.28]}, "next_atom_beyond_those_A": 2.84, "Voronoi_volume_A3": 12.0, "from_the_nearest_Ru_site_A": 0.79, "Bader_charge_e": -0.54}, "Ru_atom_farthest_off_a_site": {"height_A": -0.31, "neighbours_A": {"S": [2.12], "C": [2.19], "Si": [2.28, 2.48, 2.69], "Ru": [2.35, 2.43]}, "next_atom_beyond_those_A": 2.9, "Voronoi_volume_A3": 12.2, "from_the_nearest_Ru_site_A": 1.35}, "S_to_that_A": 2.12, "host_atoms_well_off_their_sites": 1, "over_the_lowest_form_eV": {"r²SCAN": 0.02}}, {"form": "C", "S": {"height_A": -1.97, "neighbours_A": {"Ru": [2.07, 2.13, 2.13, 2.23, 2.3]}, "next_atom_beyond_those_A": 2.65, "Voronoi_volume_A3": 10.8, "from_the_nearest_Ru_site_A": 1.27, "Bader_charge_e": -0.54}, "host_atoms_well_off_their_sites": 1, "over_the_lowest_form_eV": {"r²SCAN": 0.07}}, {"form": "D", "S": {"height_A": -1.25, "neighbours_A": {"Ru": [2.08, 2.15, 2.17, 2.2]}, "next_atom_beyond_those_A": 2.8, "Voronoi_volume_A3": 12.3, "from_the_nearest_Ru_site_A": 0.84, "Bader_charge_e": -0.5}, "Ru_atom_farthest_off_a_site": {"height_A": -0.31, "neighbours_A": {"S": [2.08], "C": [2.19], "Si": [2.27, 2.52], "Ru": [2.34, 2.45]}, "next_atom_beyond_those_A": 2.72, "Voronoi_volume_A3": 12.4, "from_the_nearest_Ru_site_A": 1.33}, "S_to_that_A": 2.08, "host_atoms_well_off_their_sites": 1, "over_the_lowest_form_eV": {"r²SCAN": 0.61}}], "lowest_form_over_the_lowest_state_of_S_here_eV": {"r²SCAN": 1.36, "PBEsol": 1.28, "RPBE": 1.14}, "main_hops": [{"hop": 1, "between_forms": ["C", "D"], "atoms_that_move_A": [["S", 2.19], ["Ru", 1.29], ["Ru", 0.88]], "S_at_the_top": {"height_A": -1.53, "neighbours_A": {"Ru": [2.1, 2.15, 2.16]}, "next_atom_beyond_those_A": 2.43, "Voronoi_volume_A3": 12.0, "Bader_charge_e": -0.56}, "top_over_its_two_ends_eV": {"r²SCAN": [0.72, 0.19]}, "top_over_the_lowest_form_eV": {"r²SCAN": 0.79}}, {"hop": 2, "between_forms": ["C", "D"], "atoms_that_move_A": [["S", 2.1], ["Ru", 1.29], ["Ru", 0.91]], "S_at_the_top": {"height_A": -1.57, "neighbours_A": {"Ru": [2.1, 2.16, 2.16, 2.33, 2.37, 2.56]}, "next_atom_beyond_those_A": 2.91, "Voronoi_volume_A3": 11.7, "Bader_charge_e": -0.57}, "top_over_its_two_ends_eV": {"r²SCAN": [0.73, 0.2]}, "top_over_the_lowest_form_eV": {"r²SCAN": 0.81}}], "lowest_route_along_[2-1-10]": {"hops_in_a_repeat": 4, "repeat_A": {"[2-1-10]": 5.41, "[01-10]": 0.0}, "highest_hop": 2, "migration_barrier_eV": {"r²SCAN": 0.81, "PBEsol": 0.79, "RPBE": 0.83}}, "lowest_route_along_[01-10]": {"hops_in_a_repeat": 4, "repeat_A": {"[2-1-10]": 2.7, "[01-10]": 4.68}, "highest_hop": 2, "migration_barrier_eV": {"r²SCAN": 0.81, "PBEsol": 0.79, "RPBE": 0.83}}}], "result": {"in the perfect crystal": {"carried_in_r²SCAN_by": "S as an interstitial, or on a site beside an interstitial Ru atom", "activation_energy_eV": {"r²SCAN": 2.99, "PBEsol": 3.23, "RPBE": 2.76}}, "along [2-1-10]": {"carried_in_r²SCAN_by": "S as an interstitial, or on a site beside an interstitial Ru atom", "activation_energy_eV": {"r²SCAN": 2.17, "PBEsol": 2.07, "RPBE": 1.96}}, "along [01-10]": {"carried_in_r²SCAN_by": "S as an interstitial, or on a site beside an interstitial Ru atom", "activation_energy_eV": {"r²SCAN": 2.17, "PBEsol": 2.07, "RPBE": 1.96}}, "segregation_energy_eV_negative_if_bound": {"r²SCAN": -1.42, "PBEsol": -1.16, "RPBE": -1.27}, "easiest_top_over_the_lowest_state_in_the_perfect_crystal_eV": {"r²SCAN": 0.75, "PBEsol": 0.91, "RPBE": 0.7}, "easiest_direction_less_the_perfect_crystal_eV": {"r²SCAN": -0.82, "PBEsol": -1.16, "RPBE": -0.8}, "agreement": "The methods agree on the sign. In r²SCAN, PBEsol and RPBE the activation energy is lower along the interface. They span 0.36 eV, or 31% of the largest.", "with_the_segregation_energy_counted": {"about": "That difference plus the segregation energy is the change in the activation energy of the flux of S, while it's dilute and in equilibrium with the perfect crystal. A strongly bound one soon fills its sites, and then gains less.", "easiest_direction_less_the_perfect_crystal_eV": {"r²SCAN": -2.25, "PBEsol": -2.32, "RPBE": -2.06}, "agreement": "The methods agree on the sign. In r²SCAN, PBEsol and RPBE that flux has a lower activation energy along the interface. They span 0.26 eV, or 11% of the largest."}, "log10_rates": {"about": "The common logarithm of (kT/h) exp(−E/kT), per second, with that activation energy as E. The prefactor is assumed, and entropies and correlation are left out, so it may be off by a few powers of ten.", "at_100_C": {"easiest direction": {"r²SCAN": -16.4, "PBEsol": -15.1, "RPBE": -13.6, "spread": 2.8}, "perfect crystal": {"r²SCAN": -27.5, "PBEsol": -30.7, "RPBE": -24.4, "spread": 6.3}}, "at_400_C": {"easiest direction": {"r²SCAN": -3.1, "PBEsol": -2.4, "RPBE": -1.5, "spread": 1.6}, "perfect crystal": {"r²SCAN": -9.2, "PBEsol": -11.0, "RPBE": -7.5, "spread": 3.5}}}}, "structures": {"of": "S as an interstitial, or on a site beside an interstitial Ru atom, at the interface, relaxed in r²SCAN", "cell_A": [[8.1126, 4.6838, 0.0], [-8.1126, 4.6838, 0.0], [0.0, 0.0, 25.0647]], "interface_at_z_A": 12.53, "symbols": "Si Si Si C C C Si Si Si C C C Si Si Si C C C Ru Ru Ru Ru Ru Ru Ru Ru Ru Ru Ru Ru Si Si Si C C C Si Si Si C C C Si Si Si C C C Si Si Si C C C Si Si Si C C C Si Si Si C C C Si Si Si C C C Si Si Si C C C Si Si Si C C C Ru Ru Ru Ru Ru Ru Ru Ru Ru Ru Ru Ru Ru Ru Ru Ru Ru Ru Ru Ru Ru Ru Ru Ru Ru Ru Ru Ru Ru Ru Ru Ru Ru Ru Ru Ru Ru Ru Ru Ru Ru Ru Ru Ru Ru Ru Ru Ru Ru Ru Ru Ru Ru Ru Ru Ru Ru Ru Ru Ru Ru Ru Ru Ru Ru Ru Ru Ru Ru Ru Ru Ru S", "lowest_form_A": [[2.74, 1.61, 21.24], [0.05, 0.05, 21.24], [0.04, 3.16, 21.24], [-1.76, 3.17, 21.89], [0.94, 1.61, 21.71], [3.65, 0.05, 21.92], [0.03, 6.3, 21.24], [-2.66, 4.74, 21.24], [-2.66, 7.84, 21.24], [-4.46, 7.85, 21.89], [-1.76, 6.29, 21.71], [0.94, 4.73, 21.92], [5.44, 6.3, 21.24], [2.75, 4.74, 21.24], [2.75, 7.84, 21.24], [0.94, 7.85, 21.89], [3.65, 6.29, 21.71], [6.35, 4.73, 21.92], [-0.41, 3.94, 23.75], [0.94, 1.61, 23.8], [3.64, 1.61, 23.75], [2.3, 3.95, 23.75], [-3.11, 8.63, 23.75], [-1.76, 6.29, 23.8], [0.94, 6.29, 23.75], [-0.4, 8.64, 23.75], [2.3, 8.63, 23.75], [3.65, 6.29, 23.8], [6.34, 6.29, 23.75], [5.0, 8.64, 23.75], [2.83, 1.61, 13.82], [-2.7, 4.68, 13.68], [0.0, 3.24, 13.82], [-1.78, 3.17, 14.41], [0.94, 1.61, 14.47], [3.66, 0.03, 14.42], [3.65, 0.04, 16.27], [-1.77, 3.17, 16.27], [0.94, 1.61, 16.29], [-0.86, 1.61, 16.89], [1.84, 0.04, 16.89], [1.84, 3.17, 16.89], [1.84, 3.17, 18.75], [-0.86, 1.61, 18.75], [1.84, 0.05, 18.75], [0.03, 0.03, 19.35], [0.03, 3.19, 19.35], [2.77, 1.6, 19.35], [0.1, 6.29, 13.68], [-5.4, 9.36, 13.68], [-2.69, 7.9, 13.68], [-4.45, 7.87, 14.41], [-1.76, 6.29, 14.23], [0.95, 4.75, 14.42], [0.95, 4.74, 16.27], [-4.46, 7.86, 16.27], [-1.76, 6.29, 16.19], [-3.55, 6.29, 16.85], [-0.87, 4.74, 16.85], [-0.87, 7.84, 16.85], [-0.86, 7.84, 18.74], [-3.55, 6.29, 18.74], [-0.87, 4.74, 18.74], [-2.68, 4.71, 19.34], [-2.67, 7.87, 19.34], [0.06, 6.29, 19.34], [5.51, 6.29, 13.68], [-0.0, 9.34, 13.82], [2.72, 7.91, 13.68], [0.95, 7.84, 14.41], [3.65, 6.29, 14.23], [6.33, 4.73, 14.42], [6.34, 4.73, 16.27], [0.95, 7.85, 16.27], [3.65, 6.29, 16.19], [1.86, 6.29, 16.86], [4.54, 4.75, 16.86], [4.54, 7.84, 16.86], [4.54, 7.84, 18.74], [1.86, 6.29, 18.74], [4.54, 4.74, 18.74], [2.74, 4.72, 19.36], [2.74, 7.87, 19.36], [5.46, 6.29, 19.36], [0.95, 0.04, 0.76], [-0.42, 2.39, 0.76], [2.3, 2.4, 0.76], [3.65, 0.05, 0.76], [-0.41, 3.95, 2.87], [0.94, 1.61, 2.88], [3.65, 1.61, 2.87], [2.3, 3.95, 2.87], [-0.42, 2.4, 5.0], [0.94, 0.04, 5.0], [3.65, 0.04, 4.99], [2.3, 2.39, 5.0], [0.94, 1.61, 7.1], [-0.4, 4.0, 7.1], [2.29, 3.99, 7.1], [3.69, 1.58, 7.1], [0.94, -0.14, 9.12], [3.65, 0.06, 9.28], [2.46, 2.48, 9.12], [0.95, 1.61, 12.35], [-0.4, 3.94, 11.37], [2.34, 4.01, 11.36], [3.63, 1.61, 11.37], [-1.76, 4.72, 0.75], [-3.12, 7.08, 0.75], [-0.4, 7.08, 0.75], [0.94, 4.73, 0.76], [-3.11, 8.63, 2.86], [-1.76, 6.29, 2.88], [0.94, 6.29, 2.86], [-0.41, 8.63, 2.87], [-3.11, 7.08, 5.0], [-1.77, 4.73, 5.0], [0.94, 4.74, 4.99], [-0.41, 7.07, 5.0], [-1.76, 6.29, 7.15], [-3.11, 8.64, 7.14], [-0.46, 8.61, 7.1], [0.95, 6.29, 7.13], [-3.09, 7.08, 9.29], [-1.78, 4.75, 9.29], [0.94, 4.72, 9.28], [-0.42, 7.05, 9.29], [-1.76, 6.29, 11.44], [-3.08, 8.61, 11.36], [-0.4, 8.65, 11.37], [0.91, 6.28, 11.36], [3.65, 4.72, 0.75], [2.28, 7.08, 0.75], [5.01, 7.08, 0.75], [6.35, 4.73, 0.76], [2.29, 8.63, 2.87], [3.65, 6.29, 2.88], [6.35, 6.3, 2.87], [5.0, 8.64, 2.86], [2.3, 7.07, 5.0], [3.65, 4.73, 5.0], [6.35, 4.73, 4.98], [5.0, 7.08, 5.0], [3.65, 6.29, 7.14], [2.34, 8.62, 7.1], [5.0, 8.63, 7.13], [6.32, 6.27, 7.1], [2.31, 7.05, 9.26], [3.66, 4.75, 9.27], [6.36, 4.73, 9.28], [4.97, 7.07, 9.26], [3.65, 6.29, 11.4], [2.33, 8.57, 11.36], [5.0, 8.68, 11.36], [6.28, 6.3, 11.36], [-0.57, 2.49, 9.12], [0.94, 1.61, 10.32]], "top_of_the_easiest_route_A": [[2.74, 1.61, 21.24], [0.05, 0.05, 21.24], [0.04, 3.16, 21.24], [-1.76, 3.17, 21.89], [0.94, 1.61, 21.71], [3.65, 0.05, 21.92], [0.03, 6.3, 21.24], [-2.66, 4.74, 21.24], [-2.66, 7.84, 21.24], [-4.46, 7.85, 21.89], [-1.76, 6.29, 21.71], [0.94, 4.73, 21.92], [5.44, 6.3, 21.24], [2.75, 4.74, 21.24], [2.75, 7.84, 21.24], [0.94, 7.85, 21.89], [3.65, 6.29, 21.71], [6.35, 4.73, 21.92], [-0.41, 3.94, 23.75], [0.94, 1.61, 23.8], [3.64, 1.61, 23.75], [2.3, 3.95, 23.75], [-3.11, 8.63, 23.75], [-1.76, 6.29, 23.8], [0.94, 6.29, 23.75], [-0.4, 8.64, 23.75], [2.3, 8.63, 23.75], [3.65, 6.29, 23.8], [6.34, 6.29, 23.75], [5.0, 8.64, 23.75], [2.76, 1.66, 13.68], [-2.73, 4.85, 14.0], [0.05, 3.24, 13.7], [-1.77, 3.19, 14.38], [0.92, 1.63, 14.25], [3.59, 0.1, 14.42], [3.61, 0.08, 16.28], [-1.79, 3.19, 16.25], [0.92, 1.63, 16.19], [-0.87, 1.64, 16.84], [1.81, 0.08, 16.86], [1.82, 3.18, 16.84], [1.83, 3.17, 18.73], [-0.86, 1.63, 18.73], [1.82, 0.07, 18.74], [0.02, 0.05, 19.34], [0.02, 3.2, 19.34], [2.75, 1.62, 19.34], [0.1, 6.33, 13.66], [-5.43, 9.4, 13.68], [-2.73, 7.94, 13.67], [-4.49, 7.89, 14.39], [-1.76, 6.39, 14.3], [0.92, 4.76, 14.4], [0.92, 4.75, 16.25], [-4.49, 7.88, 16.25], [-1.76, 6.34, 16.24], [-3.57, 6.32, 16.85], [-0.89, 4.76, 16.84], [-0.88, 7.88, 16.86], [-0.87, 7.86, 18.74], [-3.56, 6.31, 18.74], [-0.88, 4.75, 18.73], [-2.68, 4.73, 19.34], [-2.68, 7.88, 19.34], [0.05, 6.3, 19.34], [5.4, 6.24, 13.76], [0.0, 9.39, 13.65], [2.7, 7.92, 13.68], [0.93, 7.88, 14.39], [3.59, 6.3, 14.29], [6.34, 4.75, 14.38], [6.33, 4.76, 16.25], [0.93, 7.88, 16.25], [3.61, 6.31, 16.21], [1.83, 6.31, 16.86], [4.53, 4.76, 16.85], [4.52, 7.86, 16.84], [4.53, 7.86, 18.74], [1.84, 6.3, 18.74], [4.53, 4.75, 18.74], [2.72, 4.73, 19.34], [2.73, 7.88, 19.34], [5.46, 6.3, 19.34], [0.95, 0.03, 0.76], [-0.42, 2.39, 0.76], [2.31, 2.39, 0.76], [3.66, 0.04, 0.76], [-0.4, 3.93, 2.88], [0.95, 1.6, 2.89], [3.66, 1.59, 2.88], [2.31, 3.94, 2.87], [-0.4, 2.36, 5.02], [0.96, 0.02, 5.0], [3.67, 0.02, 5.02], [2.31, 2.37, 5.0], [0.96, 1.58, 7.14], [-0.38, 3.91, 7.14], [2.33, 3.92, 7.14], [3.67, 1.61, 7.11], [-0.37, 2.34, 9.28], [0.99, 0.0, 9.24], [2.31, 2.38, 9.22], [0.99, 1.52, 11.36], [-0.13, 3.85, 11.34], [2.39, 4.05, 11.34], [3.53, 1.76, 11.38], [-1.75, 4.71, 0.76], [-3.12, 7.07, 0.76], [-0.4, 7.07, 0.76], [0.95, 4.72, 0.76], [-3.1, 8.62, 2.87], [-1.75, 6.27, 2.89], [0.95, 6.28, 2.87], [-0.4, 8.62, 2.87], [-3.09, 7.05, 5.0], [-1.74, 4.7, 5.01], [0.96, 4.71, 5.03], [-0.39, 7.05, 5.01], [-1.73, 6.24, 7.15], [-3.09, 8.6, 7.14], [-0.37, 8.59, 7.14], [0.98, 6.27, 7.14], [-3.06, 7.04, 9.23], [-1.7, 4.71, 9.28], [1.0, 4.72, 9.22], [-0.38, 6.99, 9.27], [-1.7, 6.19, 11.69], [-3.01, 8.54, 11.32], [-0.27, 8.58, 11.32], [0.99, 6.25, 11.34], [3.66, 4.71, 0.76], [2.29, 7.07, 0.76], [5.01, 7.07, 0.76], [6.36, 4.72, 0.76], [2.31, 8.62, 2.87], [3.66, 6.28, 2.89], [6.36, 6.28, 2.88], [5.01, 8.62, 2.88], [2.32, 7.04, 5.0], [3.67, 4.71, 5.01], [6.37, 4.71, 5.03], [5.02, 7.05, 5.01], [3.69, 6.27, 7.16], [2.29, 8.58, 7.1], [5.04, 8.59, 7.14], [6.39, 6.26, 7.15], [2.36, 7.03, 9.27], [3.71, 4.71, 9.26], [6.4, 4.64, 9.22], [5.06, 7.01, 9.3], [3.75, 6.23, 11.42], [2.38, 8.55, 11.35], [5.76, 8.1, 12.27], [6.47, 5.99, 11.32], [3.61, 0.05, 9.13], [4.76, 0.04, 10.97]]}, "run_times": ["search for forms and paths on the learned potential PET-OMAD, 22 runs (155 to 157 atoms): 2 to 704 s each on 8 vCPUs (AMD EPYC, Intel Xeon).", "search for forms and paths on the learned potential PET-OMAD, 2 runs (155 to 157 atoms): 793 to 3,110 s each on 16 vCPUs (AMD EPYC, Intel Xeon).", "force constants on the learned potential PET-OMAD, from which DFT's optimiser starts, 15 runs (155 to 157 atoms): 24 to 98 s each on 8 vCPUs (AMD EPYC, Intel Xeon).", "r²SCAN relaxations of forms, paths and saddles in the DFT code, 23 runs (155 to 157 atoms): 11 to 150 s each on one H100.", "r²SCAN single point, with a search for lower electronic states, in the DFT code, 14 runs (155 to 157 atoms): 44 to 55 s each on one H100.", "PBEsol stresses of the perfect crystal, for its lattice, in the DFT code (2 atoms): 13 s on 16 vCPUs (AMD EPYC).", "PBEsol single point, with a search for lower electronic states, in the DFT code, 9 runs (155 to 157 atoms): 23 to 33 s each on one H100.", "RPBE stresses of the perfect crystal, for its lattice, in the DFT code (2 atoms): 13 s on 16 vCPUs (AMD EPYC).", "RPBE single point, with a search for lower electronic states, in the DFT code, 9 runs (155 to 157 atoms): 23 to 32 s each on one H100.", "r²SCAN single point, with a search for lower electronic states, in the DFT code (156 atoms): 41 s on one H200.", "PBEsol single point, with a search for lower electronic states, in the DFT code (156 atoms): 254 s on 16 vCPUs (AMD EPYC).", "RPBE single point, with a search for lower electronic states, in the DFT code (156 atoms): 266 s on 16 vCPUs (AMD EPYC).", "search for forms and paths on the learned potential PET-MAD, 10 runs (95 to 97 atoms): 2 to 1,034 s each on 8 vCPUs (AMD EPYC, Intel Xeon).", "r²SCAN relaxations of forms, paths and saddles in the DFT code, 9 runs (95 to 97 atoms): 192 to 871 s each on 8 vCPUs (AMD EPYC, AMD EPYC 9755, Intel Xeon 6975P-C).", "r²SCAN single point, with a search for lower electronic states, in the DFT code, 8 runs (95 to 97 atoms): 652 to 1,571 s each on 8 vCPUs (AMD EPYC, AMD EPYC 9755).", "PBEsol single point, with a search for lower electronic states, in the DFT code, 7 runs (95 to 97 atoms): 264 to 492 s each on 8 vCPUs (AMD EPYC, AMD EPYC 9755).", "RPBE single point, with a search for lower electronic states, in the DFT code, 7 runs (95 to 97 atoms): 291 to 570 s each on 8 vCPUs (AMD EPYC, AMD EPYC 9755)."]}